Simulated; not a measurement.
{"material": "I4₁22 CdAs₂(100) on P-3m1 La₂O₃(01-11)", "family": "junctions of semiconductors and insulators", "design": {"substrate": "La2O3", "film": "CdAs2", "fit": 1}, "method": "One abrupt interface between two stoichiometric slabs in vacuum, at 0 K, with the film strained to the substrate. Indices are on the axes of each space group's standard setting. Each crystal was relaxed beforehand in r²SCAN+rVV10 in VASP. The learned potential PET-MAD ranked its faces and endings, and with D3 chose the arrangement, and but for magnetic metals and some other magnets set the film's thinning and inner displacements and each slab's far face, which DFT holds as they are. r²SCAN+rVV10 in our DFT code (PAW, 480 eV, dipole correction) relaxed up to 6 Å on each side of the interface, and the same atoms of each slab alone, for up to three pairs of endings. The values are those of the pair with the highest work of separation less the cost of its two cuts, which is the potential's less what the bare slabs gain in DFT. Band edges are those of the unstrained bulk crystals in HSE06, plus any spin–orbit shift from r²SCAN in VASP, lined up by the atoms' potentials in each slab's middle, and followed to the interface along any field there.", "check_against_measurements": {"summary": "The valence offsets were compared with published measurements on 103 pairs, whatever face was measured, and the conduction offsets on 40, many of them derived from measured gaps. They were 0.91 and 0.93 eV off (root mean square). Half of the valence offsets were within 0.38 eV, but 19 missed by over 1 eV, and the worst by 3.9 eV. Sorted afterwards, those with a face that is said to be made neutral by a partly filled plane, or with a warning of a field, did no better than predicting no change, and those with a gap of over 6 eV were about 1.2 eV off. The work and the dipole are unchecked. About a fifth of the library was added after this comparison: most of its magnets, ordered alloys and semimetals, every crystal of over 24 atoms, and those with Pr, Nd or a noble gas.", "properties": {"valence offset": {"bar": "missed, with a mean error in a change of 0.92 eV, against a bar of 0.35 and 1.76 for predicting no change", "least_change_taken_as_resolved": "0.95 eV"}, "conduction offset": {"bar": "missed, with a mean error in a change of 0.70 eV, against a bar of 0.35 and 1.42 for predicting no change", "least_change_taken_as_resolved": "0.95 eV"}}}, "known_limit": "Our DFT code often warns that a k-mesh, which is shifted off Γ, lacks the crystal's symmetry. For 107 bulk crystals with that warning, the HSE06 gaps were within 0.1 eV of VASP's. Its effect on the slabs is untested.", "warnings": ["Nothing tests how far the two crystals would react in time, or whether this interface could be grown. Other faces, endings or oxygen contents can give very different values."], "caution": "Some of these results are doubtful; see the notes after them.", "substrate": {"formula": "La2O3", "space_group": "P-3m1", "lattice_lengths_A": [3.924, 3.924, 6.077], "face": "(01-11)", "cells_in_the_ending": 1, "outer_planes_before_relaxing": "O, LaO at 0.8 Å, La at 1.2 Å, O at 1.9 Å", "on_the_relaxed_bare_face": "each element's outermost atom lies at a depth of 0.0 Å for O and 0.6 Å for La", "hse06_gap_eV": 5.27, "r2scan_rvv10_gap_without_spin_orbit_coupling_eV": 4.18, "spin_orbit_coupling_included": true, "bare_ionisation_energy_eV": 5.92, "bare_electron_affinity_eV": 0.65}, "film": {"formula": "CdAs2", "space_group": "I4_122", "lattice_lengths_A": [7.997, 7.997, 4.701], "face": "(100)", "cells_in_the_ending": 1, "outer_planes_before_relaxing": "Cd, As at 0.5 Å, As₂ at 2.0 Å (the cut goes through a plane of Cd₂, and leaves it partly filled, with Cd)", "on_the_relaxed_bare_face": "each element's outermost atom lies at a depth of 0.0 Å for Cd and 0.4 Å for As", "note": "The lattice lengths are the unstrained crystal's, and the bare levels the strained film's.", "hse06_gap_eV": 0.91, "r2scan_rvv10_gap_without_spin_orbit_coupling_eV": 0.6, "spin_orbit_coupling_included": true, "bare_ionisation_energy_eV": 4.83, "bare_electron_affinity_eV": 3.92}, "fit": "3 cells of CdAs₂(100) on 4 of La₂O₃(01-11), with [010] along [2-1-10], in 109.3 Å² and 248 atoms; the film is strained by −1.2% and −1.9% in the plane and +2.0% along its normal", "values": {"valence_offset_eV": 2.69, "conduction_offset_eV": -1.67, "work_of_separation_J_per_m2": 0.6, "shortest_distance_across_A": 2.19, "interface_dipole_eV": 1.6, "alignment": "straddling (type I), with the lower conduction edge in CdAs₂ and the higher valence edge in CdAs₂"}, "standard_errors": {}, "definitions": {"valence_offset_eV": "The film's valence edge less the substrate's.", "conduction_offset_eV": "The film's conduction edge less the substrate's.", "work_of_separation_J_per_m2": "The energy to part the interface into two relaxed slabs, with the film still strained.", "shortest_distance_across_A": "The shortest distance between an atom of the substrate and one of the film.", "interface_dipole_eV": "How far joining raises the film's levels against the substrate's, from where a common vacuum level puts them."}, "search": ["the learned potential PET-MAD, with D3's dispersion, relaxed 32 placings, and has a work of separation of 0.60 J/m² for this one", "La₂O₃ ends, before relaxing and in one cell of its face, in O, LaO at 0.8 Å, La at 1.2 Å, O at 1.9 Å", "CdAs₂ ends, before relaxing and in one cell of its face, in Cd, As at 0.5 Å, As₂ at 2.0 Å (the cut goes through a plane of Cd₂, and leaves it partly filled, with Cd)", "CdAs₂ is chiral, and the search may have laid it in either hand"], "other_endings": [], "bonding": "shortest distance across 2.19 Å (Cd–O, the film's atom first); contacts within 1.17 times their covalent radii and 0.7 Å of both atoms' shortest: Cd–O 2.7 per nm² at 2.19–2.28 Å, As–La 4.6 per nm² at 3.12–3.73 Å", "structure": {"cell_A": [[-7.848, 0.0, 0.0], [0.0, -13.926, 0.0], [0.0, 0.0, 60.48]], "symbols": "O La O La O O La O La O O La O La O O La O La O O La O La O O La O La O O La O La O O La O La O O La O La O O La O La O O La O La O O La O La O O La O La O O La O La O O La O La O O La O La O O La O La O O La O La O O La O La O O La O La O O La O La O O La O La O O La O La O O La O La O O La O La O O La O La O O La O La O O La O La O Cd As As As As Cd Cd As As As As Cd Cd As As As As Cd Cd As As As As Cd Cd As As As As Cd Cd As As As As Cd Cd As As As As Cd Cd As As As As Cd Cd As As As As Cd Cd As As As As Cd Cd As As As As Cd Cd As As As As Cd Cd As As As As Cd Cd As As As As Cd Cd As As As As Cd Cd As As As As Cd Cd As As As As Cd Cd As As As As Cd", "substrate_atoms": 140, "positions_from_the_learned_potential_A": [[-3.93, -1.0, 7.68], [-1.97, -2.13, 8.26], [-3.92, -4.13, 8.69], [-1.96, -5.92, 8.82], [-3.92, -7.02, 9.47], [-1.96, -2.62, 10.53], [-3.92, -3.78, 11.16], [-1.96, -5.66, 11.37], [-1.96, -0.53, 11.75], [-3.92, -1.65, 12.39], [-3.92, -4.31, 13.48], [-1.96, -5.44, 14.15], [-1.96, -0.33, 14.41], [-3.92, -2.18, 14.67], [-1.96, -3.31, 15.34], [-1.96, -5.97, 16.45], [-1.96, -0.13, 17.12], [-3.92, -1.99, 17.38], [-1.96, -3.84, 17.64], [-3.92, -4.97, 18.31], [-1.96, -0.66, 19.42], [-3.92, -1.79, 20.08], [-1.96, -3.65, 20.34], [-3.92, -5.5, 20.61], [-1.96, -6.63, 21.27], [-3.93, -2.35, 22.38], [-1.96, -3.45, 23.06], [-3.93, -5.26, 23.48], [-3.96, -0.22, 23.56], [-1.96, -1.35, 24.25], [-1.91, -3.93, 25.39], [-3.98, -4.95, 25.98], [-5.94, -6.79, 26.08], [-2.02, -1.79, 26.52], [-3.98, -2.83, 26.88], [-1.96, -7.96, 7.68], [-0.0, -9.09, 8.26], [-1.96, -11.09, 8.69], [-0.0, -12.88, 8.82], [-1.96, -0.06, 9.47], [-7.85, -9.58, 10.53], [-1.96, -10.74, 11.16], [-0.0, -12.62, 11.37], [-7.85, -7.49, 11.75], [-1.96, -8.61, 12.39], [-1.96, -11.27, 13.48], [-7.85, -12.4, 14.15], [-7.85, -7.29, 14.41], [-1.96, -9.15, 14.67], [-7.85, -10.27, 15.34], [-0.0, -12.93, 16.45], [-7.85, -7.1, 17.12], [-1.96, -8.95, 17.38], [-0.0, -10.8, 17.64], [-1.96, -11.93, 18.31], [-0.0, -7.63, 19.42], [-1.96, -8.75, 20.08], [-7.85, -10.61, 20.34], [-1.96, -12.46, 20.61], [-7.85, -13.59, 21.27], [-1.95, -9.24, 22.39], [-7.84, -10.41, 23.01], [-1.96, -12.22, 23.34], [-1.93, -7.14, 23.57], [-0.02, -8.31, 24.25], [-7.84, -10.92, 25.27], [-1.96, -12.11, 25.83], [-3.99, -13.77, 25.95], [-7.8, -8.85, 26.49], [-1.88, -10.11, 27.14], [-0.0, -1.0, 7.68], [-5.89, -2.13, 8.26], [-7.84, -4.13, 8.69], [-5.89, -5.92, 8.82], [-0.0, -7.02, 9.47], [-5.89, -2.62, 10.53], [-0.0, -3.78, 11.16], [-5.89, -5.66, 11.37], [-5.89, -0.53, 11.75], [-7.85, -1.65, 12.39], [-0.0, -4.31, 13.48], [-5.89, -5.44, 14.15], [-5.89, -0.33, 14.41], [-0.0, -2.18, 14.67], [-5.89, -3.31, 15.34], [-5.89, -5.97, 16.45], [-5.89, -0.13, 17.12], [-7.85, -1.99, 17.38], [-5.89, -3.84, 17.64], [-7.85, -4.97, 18.31], [-5.89, -0.66, 19.42], [-7.85, -1.79, 20.08], [-5.89, -3.65, 20.34], [-0.0, -5.5, 20.61], [-5.89, -6.63, 21.27], [-0.01, -2.34, 22.38], [-5.91, -3.45, 23.03], [-0.02, -5.31, 23.42], [-7.85, -0.21, 23.56], [-5.91, -1.36, 24.22], [-5.97, -3.87, 25.36], [-7.82, -5.04, 26.05], [-1.75, -6.82, 26.42], [-5.91, -1.73, 26.52], [-7.81, -2.92, 27.38], [-5.89, -7.96, 7.68], [-3.93, -9.09, 8.26], [-5.88, -11.09, 8.69], [-3.93, -12.88, 8.82], [-5.89, -0.06, 9.47], [-3.92, -9.58, 10.53], [-5.89, -10.74, 11.16], [-3.93, -12.62, 11.37], [-3.92, -7.49, 11.75], [-5.88, -8.61, 12.39], [-5.89, -11.27, 13.48], [-3.92, -12.4, 14.15], [-3.92, -7.29, 14.41], [-5.89, -9.15, 14.67], [-3.92, -10.27, 15.34], [-3.92, -12.93, 16.45], [-3.92, -7.1, 17.12], [-5.89, -8.95, 17.38], [-3.92, -10.8, 17.64], [-5.89, -11.93, 18.31], [-3.92, -7.63, 19.42], [-5.89, -8.75, 20.08], [-3.92, -10.61, 20.34], [-5.89, -12.46, 20.61], [-3.92, -13.59, 21.27], [-5.87, -9.26, 22.4], [-3.91, -10.39, 23.02], [-5.88, -12.24, 23.37], [-5.88, -7.15, 23.61], [-3.87, -8.27, 24.28], [-3.9, -10.89, 25.29], [-5.88, -12.03, 25.94], [-7.83, -13.81, 26.05], [-3.95, -8.9, 26.54], [-5.88, -9.96, 27.04], [-5.33, -10.26, 52.8], [-7.09, -13.04, 52.73], [-0.66, -0.5, 51.3], [-5.42, -12.2, 51.11], [-6.99, -10.9, 49.73], [-1.07, -12.76, 49.27], [-5.02, -13.92, 49.0], [-2.96, -10.96, 48.58], [-4.48, -12.13, 47.09], [-1.45, -0.48, 47.1], [-2.96, -13.27, 45.57], [-4.93, -10.39, 45.07], [-0.99, -11.51, 45.08], [-6.89, -13.27, 44.52], [-0.55, -0.52, 43.02], [-5.37, -12.09, 43.02], [-6.89, -10.95, 41.49], [-1.01, -12.71, 41.0], [-4.91, -13.83, 41.0], [-2.96, -10.95, 40.44], [-4.48, -12.13, 38.94], [-1.45, -0.48, 38.94], [-2.96, -13.27, 37.41], [-4.93, -10.39, 36.92], [-0.99, -11.51, 36.92], [-6.89, -13.27, 36.36], [-0.55, -0.52, 34.86], [-5.37, -12.09, 34.86], [-6.9, -10.96, 33.35], [-1.07, -12.69, 32.9], [-4.96, -13.78, 32.65], [-3.07, -11.07, 32.18], [-4.48, -12.22, 30.52], [-1.37, -0.55, 30.83], [-2.87, -13.54, 29.17], [-1.67, -11.25, 29.0], [-5.33, -5.62, 52.8], [-7.09, -8.39, 52.73], [-0.66, -9.79, 51.3], [-5.42, -7.56, 51.11], [-6.99, -6.26, 49.73], [-1.07, -8.12, 49.27], [-5.02, -9.28, 49.0], [-2.96, -6.31, 48.58], [-4.48, -7.49, 47.09], [-1.45, -9.77, 47.1], [-2.96, -8.62, 45.57], [-4.93, -5.74, 45.07], [-0.99, -6.87, 45.08], [-6.89, -8.63, 44.52], [-0.55, -9.81, 43.02], [-5.37, -7.45, 43.02], [-6.89, -6.3, 41.49], [-1.01, -8.06, 41.0], [-4.91, -9.19, 41.0], [-2.96, -6.31, 40.44], [-4.48, -7.49, 38.94], [-1.45, -9.77, 38.94], [-2.96, -8.62, 37.41], [-4.93, -5.74, 36.92], [-0.99, -6.87, 36.92], [-6.89, -8.63, 36.36], [-0.55, -9.81, 34.86], [-5.37, -7.45, 34.86], [-6.87, -6.28, 33.36], [-1.1, -7.95, 33.02], [-4.92, -9.21, 32.84], [-2.96, -6.17, 32.38], [-4.68, -7.27, 31.05], [-1.57, -9.57, 30.91], [-3.4, -8.65, 29.6], [-2.1, -6.67, 28.62], [-5.33, -0.98, 52.8], [-7.09, -3.75, 52.73], [-0.66, -5.15, 51.3], [-5.42, -2.91, 51.11], [-6.99, -1.62, 49.73], [-1.07, -3.48, 49.27], [-5.02, -4.64, 49.0], [-2.96, -1.67, 48.58], [-4.48, -2.84, 47.09], [-1.45, -5.12, 47.1], [-2.96, -3.98, 45.57], [-4.93, -1.1, 45.07], [-0.99, -2.22, 45.08], [-6.89, -3.98, 44.52], [-0.55, -5.17, 43.02], [-5.37, -2.8, 43.02], [-6.89, -1.66, 41.49], [-1.01, -3.42, 41.0], [-4.91, -4.55, 41.0], [-2.96, -1.66, 40.44], [-4.48, -2.84, 38.94], [-1.45, -5.12, 38.94], [-2.96, -3.98, 37.41], [-4.93, -1.1, 36.92], [-0.99, -2.22, 36.92], [-6.89, -3.98, 36.36], [-0.55, -5.17, 34.86], [-5.37, -2.8, 34.86], [-6.89, -1.67, 33.35], [-1.12, -3.41, 32.92], [-5.0, -4.41, 32.66], [-3.06, -1.76, 32.12], [-4.55, -2.86, 30.51], [-1.32, -5.22, 30.78], [-2.88, -4.04, 29.19], [-0.56, -2.65, 29.46]], "relaxed_positions_A": [[-3.93, -1.0, 7.68], [-1.97, -2.13, 8.26], [-3.92, -4.13, 8.69], [-1.96, -5.92, 8.82], [-3.92, -7.02, 9.47], [-1.96, -2.62, 10.53], [-3.92, -3.78, 11.16], [-1.96, -5.66, 11.37], [-1.96, -0.53, 11.75], [-3.92, -1.65, 12.39], [-3.92, -4.31, 13.48], [-1.96, -5.44, 14.15], [-1.96, -0.33, 14.41], [-3.92, -2.18, 14.67], [-1.96, -3.31, 15.34], [-1.96, -5.97, 16.45], [-1.96, -0.13, 17.12], [-3.92, -1.99, 17.38], [-1.96, -3.84, 17.64], [-3.92, -4.97, 18.31], [-1.96, -0.66, 19.42], [-3.92, -1.79, 20.08], [-1.96, -3.65, 20.34], [-3.92, -5.5, 20.61], [-1.96, -6.63, 21.27], [-3.93, -2.39, 22.37], [-1.96, -3.48, 23.1], [-3.92, -5.28, 23.49], [-3.96, -0.25, 23.58], [-1.97, -1.37, 24.28], [-1.88, -3.99, 25.42], [-3.97, -5.0, 26.01], [-5.92, -6.83, 26.1], [-2.0, -1.85, 26.57], [-3.98, -2.87, 26.85], [-1.96, -7.96, 7.68], [-0.0, -9.09, 8.26], [-1.96, -11.09, 8.69], [-0.0, -12.88, 8.82], [-1.96, -0.06, 9.47], [-7.85, -9.58, 10.53], [-1.96, -10.74, 11.16], [-0.0, -12.62, 11.37], [-7.85, -7.49, 11.75], [-1.96, -8.61, 12.39], [-1.96, -11.27, 13.48], [-7.85, -12.4, 14.15], [-7.85, -7.29, 14.41], [-1.96, -9.15, 14.67], [-7.85, -10.27, 15.34], [0.0, -12.93, 16.45], [-7.85, -7.1, 17.12], [-1.96, -8.95, 17.38], [0.0, -10.8, 17.64], [-1.96, -11.93, 18.31], [0.0, -7.63, 19.42], [-1.96, -8.75, 20.08], [-7.85, -10.61, 20.34], [-1.96, -12.46, 20.61], [-7.85, -13.59, 21.27], [-1.95, -9.28, 22.37], [-7.84, -10.43, 23.03], [-1.97, -12.26, 23.35], [-1.93, -7.16, 23.59], [-0.02, -8.34, 24.27], [-7.86, -10.97, 25.29], [-1.97, -12.15, 25.87], [-4.04, -13.79, 25.97], [-7.82, -8.9, 26.53], [-1.9, -10.16, 27.15], [-0.0, -1.0, 7.68], [-5.89, -2.13, 8.26], [-7.84, -4.13, 8.69], [-5.89, -5.92, 8.82], [-0.0, -7.02, 9.47], [-5.89, -2.62, 10.53], [-0.0, -3.78, 11.16], [-5.89, -5.66, 11.37], [-5.89, -0.53, 11.75], [-7.85, -1.65, 12.39], [0.0, -4.31, 13.48], [-5.89, -5.44, 14.15], [-5.89, -0.33, 14.41], [0.0, -2.18, 14.67], [-5.89, -3.31, 15.34], [-5.89, -5.97, 16.45], [-5.89, -0.13, 17.12], [-7.85, -1.99, 17.38], [-5.89, -3.84, 17.64], [-7.85, -4.97, 18.31], [-5.89, -0.66, 19.42], [-7.85, -1.79, 20.08], [-5.89, -3.65, 20.34], [0.0, -5.5, 20.61], [-5.89, -6.63, 21.27], [-0.02, -2.37, 22.37], [-5.91, -3.49, 23.06], [-0.02, -5.35, 23.38], [-7.85, -0.23, 23.58], [-5.92, -1.4, 24.21], [-5.99, -3.94, 25.37], [-7.81, -5.08, 26.16], [-1.8, -6.86, 26.39], [-5.92, -1.76, 26.53], [-7.79, -2.97, 27.43], [-5.89, -7.96, 7.68], [-3.93, -9.09, 8.26], [-5.88, -11.09, 8.69], [-3.93, -12.88, 8.82], [-5.89, -0.06, 9.47], [-3.92, -9.58, 10.53], [-5.89, -10.74, 11.16], [-3.93, -12.62, 11.37], [-3.92, -7.49, 11.75], [-5.88, -8.61, 12.39], [-5.89, -11.27, 13.48], [-3.92, -12.4, 14.15], [-3.92, -7.29, 14.41], [-5.89, -9.15, 14.67], [-3.92, -10.27, 15.34], [-3.92, -12.93, 16.45], [-3.92, -7.1, 17.12], [-5.89, -8.95, 17.38], [-3.92, -10.8, 17.64], [-5.89, -11.93, 18.31], [-3.92, -7.63, 19.42], [-5.89, -8.75, 20.08], [-3.92, -10.61, 20.34], [-5.89, -12.46, 20.61], [-3.92, -13.59, 21.27], [-5.88, -9.29, 22.38], [-3.92, -10.41, 23.04], [-5.88, -12.27, 23.37], [-5.89, -7.17, 23.63], [-3.88, -8.29, 24.29], [-3.9, -10.93, 25.31], [-5.88, -12.06, 25.96], [-7.81, -13.86, 26.06], [-3.95, -8.93, 26.56], [-5.9, -9.99, 27.05], [-5.31, -10.3, 52.82], [-7.06, -13.07, 52.75], [-0.63, -0.54, 51.32], [-5.4, -12.24, 51.13], [-6.97, -10.94, 49.75], [-1.04, -12.8, 49.29], [-5.0, -13.96, 49.02], [-2.93, -10.99, 48.6], [-4.45, -12.17, 47.11], [-1.42, -0.52, 47.11], [-2.94, -13.31, 45.59], [-4.9, -10.42, 45.09], [-0.96, -11.55, 45.1], [-6.86, -13.31, 44.54], [-0.53, -0.56, 43.04], [-5.35, -12.13, 43.04], [-6.86, -10.98, 41.51], [-0.98, -12.74, 41.02], [-4.89, -13.87, 41.02], [-2.94, -10.99, 40.46], [-4.45, -12.17, 38.96], [-1.42, -0.52, 38.96], [-2.94, -13.31, 37.43], [-4.9, -10.42, 36.94], [-0.96, -11.55, 36.94], [-6.86, -13.31, 36.38], [-0.53, -0.56, 34.88], [-5.35, -12.13, 34.88], [-6.87, -11.0, 33.36], [-1.07, -12.72, 32.96], [-4.95, -13.82, 32.68], [-3.02, -11.08, 32.24], [-4.43, -12.24, 30.57], [-1.31, -0.56, 30.85], [-2.85, -13.58, 29.2], [-1.64, -11.3, 29.04], [-5.31, -5.66, 52.82], [-7.06, -8.43, 52.75], [-0.63, -9.83, 51.32], [-5.4, -7.59, 51.13], [-6.97, -6.3, 49.75], [-1.04, -8.16, 49.29], [-5.0, -9.32, 49.02], [-2.93, -6.35, 48.6], [-4.45, -7.53, 47.11], [-1.42, -9.8, 47.11], [-2.94, -8.66, 45.59], [-4.9, -5.78, 45.09], [-0.96, -6.9, 45.1], [-6.86, -8.67, 44.54], [-0.53, -9.85, 43.04], [-5.35, -7.48, 43.04], [-6.86, -6.34, 41.51], [-0.98, -8.1, 41.02], [-4.89, -9.23, 41.02], [-2.94, -6.34, 40.46], [-4.45, -7.53, 38.96], [-1.42, -9.8, 38.96], [-2.94, -8.66, 37.43], [-4.9, -5.78, 36.94], [-0.96, -6.9, 36.94], [-6.86, -8.67, 36.38], [-0.53, -9.85, 34.88], [-5.35, -7.48, 34.88], [-6.85, -6.32, 33.36], [-1.1, -7.98, 33.08], [-4.93, -9.22, 32.83], [-2.99, -6.26, 32.36], [-4.7, -7.33, 30.98], [-1.5, -9.6, 30.94], [-3.35, -8.73, 29.61], [-2.07, -6.72, 28.65], [-5.31, -1.01, 52.82], [-7.06, -3.79, 52.75], [-0.63, -5.18, 51.32], [-5.4, -2.95, 51.13], [-6.97, -1.66, 49.75], [-1.04, -3.52, 49.29], [-5.0, -4.68, 49.02], [-2.93, -1.71, 48.6], [-4.45, -2.88, 47.11], [-1.42, -5.16, 47.11], [-2.94, -4.02, 45.59], [-4.9, -1.14, 45.09], [-0.96, -2.26, 45.1], [-6.86, -4.02, 44.54], [-0.53, -5.2, 43.04], [-5.35, -2.84, 43.04], [-6.86, -1.7, 41.51], [-0.98, -3.46, 41.02], [-4.89, -4.58, 41.02], [-2.94, -1.7, 40.46], [-4.45, -2.88, 38.96], [-1.42, -5.16, 38.96], [-2.94, -4.02, 37.43], [-4.9, -1.14, 36.94], [-0.96, -2.26, 36.94], [-6.86, -4.02, 36.38], [-0.53, -5.2, 34.88], [-5.35, -2.84, 34.88], [-6.87, -1.71, 33.36], [-1.13, -3.46, 32.98], [-4.98, -4.43, 32.67], [-3.01, -1.78, 32.16], [-4.52, -2.87, 30.54], [-1.33, -5.24, 30.8], [-2.87, -4.09, 29.21], [-0.54, -2.69, 29.52]], "largest_force_eV_per_A": 0.05}, "notes_on_the_results": {"warnings": ["CdAs₂'s bare levels, and so the dipole, are those of its partly filled plane, and may be far from a real surface's. So may the line-up, where the crystals hardly bond.", "Alone, the slab of CdAs₂ has rearranged, moving an atom of Cd by 2.6 Å. Its bare levels are that slab's, and the work is measured against it."]}, "run_times": ["structure search with the learned potential PET-MAD and D3 (248 atoms): 461 s on 16 vCPUs (AMD EPYC).", "r²SCAN+rVV10 potentials and edges of a bulk crystal in our DFT code, 2 runs (5 to 6 atoms): 6 to 7 s each on 16 vCPUs (AMD EPYC).", "HSE06 band edges of a bulk crystal in our DFT code, 2 runs (5 to 6 atoms): 7 to 24 s each on 16 vCPUs (AMD EPYC).", "r²SCAN+rVV10 relaxation of a slab in our DFT code, 3 runs (108 to 248 atoms): 68 to 2,028 s each on 16 vCPUs (AMD EPYC, Intel Xeon).", "r²SCAN+rVV10 single point of a slab in our DFT code (248 atoms): 442 s on 60 vCPUs (Intel Xeon).", "r²SCAN+rVV10 single point of a slab in our DFT code, 2 runs (108 to 140 atoms): 56 to 242 s each on 16 vCPUs (AMD EPYC)."]}